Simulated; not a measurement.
{"material": "P4/nmm Bi₂OS₂(001) on P6₃/mmc Al₅C₃N(0001)", "family": "junctions of semiconductors and insulators", "design": {"substrate": "Al5C3N", "film": "Bi2OS2", "fit": 1}, "method": "One abrupt interface between two stoichiometric slabs in vacuum, at 0 K, with the film strained to the substrate. Indices are on the axes of each space group's standard setting. Each crystal was relaxed beforehand in r²SCAN+rVV10 in VASP. The learned potential PET-MAD ranked its faces and endings, and with D3 chose the arrangement, and but for magnetic metals and some other magnets set the film's thinning and inner displacements and each slab's far face, which DFT holds as they are. r²SCAN+rVV10 in our DFT code (PAW, 480 eV, dipole correction) relaxed up to 6 Å on each side of the interface, and the same atoms of each slab alone, for up to three pairs of endings. The values are those of the pair with the highest work of separation less the cost of its two cuts, which is the potential's less what the bare slabs gain in DFT. Band edges are those of the unstrained bulk crystals in HSE06, plus any spin–orbit shift, lined up by the atoms' potentials in each slab's middle, and followed to the interface along any field there. The spin–orbit shifts of Bi₂OS₂ are HSE06's own, on that build. They're how far the whole zone's edges move, against the mean potential, when the coupling is turned on.", "check_against_measurements": {"summary": "The valence offsets were compared with published measurements on 103 pairs, whatever face was measured, and the conduction offsets on 40, many of them derived from measured gaps. They were 0.91 and 0.93 eV off (root mean square). Half of the valence offsets were within 0.38 eV, but 19 missed by over 1 eV, and the worst by 3.9 eV. Sorted afterwards, those with a face that is said to be made neutral by a partly filled plane, or with a warning of a field, did no better than predicting no change, and those with a gap of over 6 eV were about 1.2 eV off. The work and the dipole are unchecked. About a fifth of the library was added after this comparison: most of its magnets, ordered alloys and semimetals, every crystal of over 24 atoms, and those with Pr, Nd or a noble gas.", "properties": {"valence offset": {"bar": "missed, with a mean error in a change of 0.92 eV, against a bar of 0.35 and 1.76 for predicting no change", "least_change_taken_as_resolved": "0.95 eV"}, "conduction offset": {"bar": "missed, with a mean error in a change of 0.70 eV, against a bar of 0.35 and 1.42 for predicting no change", "least_change_taken_as_resolved": "0.95 eV"}}}, "warnings": ["Nothing tests how far the two crystals would react in time, or whether this interface could be grown. Other faces, endings or oxygen contents can give very different values."], "caution": "Some of these results are doubtful; see the notes after them.", "substrate": {"formula": "Al5C3N", "space_group": "P6_3/mmc", "lattice_lengths_A": [3.322, 3.322, 20.757], "face": "(0001)", "cells_in_the_ending": 1, "outer_planes_before_relaxing": "AlC, Al at 2.2 Å", "on_the_relaxed_bare_face": "each element's outermost atom lies at a depth of 0.0 Å for Al, 0.2 Å for C and 8.4 Å for N", "hse06_gap_eV": 2.3, "r2scan_rvv10_gap_without_spin_orbit_coupling_eV": 1.8, "spin_orbit_coupling_included": false, "bare_ionisation_energy_eV": 4.83, "bare_electron_affinity_eV": 2.53}, "film": {"formula": "Bi2OS2", "space_group": "P4/nmm", "lattice_lengths_A": [3.951, 3.951, 13.92], "face": "(001)", "cells_in_the_ending": 1, "outer_planes_before_relaxing": "S, Bi at 0.4 Å, S at 2.9 Å", "on_the_relaxed_bare_face": "each element's outermost atom lies at a depth of 0.0 Å for S, 0.3 Å for Bi and 5.4 Å for O", "note": "The lattice lengths are the unstrained crystal's, and the bare levels the strained film's.", "hse06_gap_eV": 0.66, "r2scan_rvv10_gap_without_spin_orbit_coupling_eV": 1.16, "spin_orbit_coupling_included": true, "bare_ionisation_energy_eV": 5.42, "bare_electron_affinity_eV": 4.76}, "fit": "3 cells of Bi₂OS₂(001) on 5 of Al₅C₃N(0001), with [110] along [1-100], in 47.8 Å² and 150 atoms; the film is strained by +3.0% and −0.9% in the plane and −0.5% along its normal", "values": {"valence_offset_eV": -0.52, "conduction_offset_eV": -2.16, "work_of_separation_J_per_m2": 0.54, "shortest_distance_across_A": 2.66, "interface_dipole_eV": 0.07, "alignment": "staggered (type II), with the lower conduction edge in Bi₂OS₂ and the higher valence edge in Al₅C₃N"}, "standard_errors": {}, "definitions": {"valence_offset_eV": "The film's valence edge less the substrate's.", "conduction_offset_eV": "The film's conduction edge less the substrate's.", "work_of_separation_J_per_m2": "The energy to part the interface into two relaxed slabs, with the film still strained.", "shortest_distance_across_A": "The shortest distance between an atom of the substrate and one of the film.", "interface_dipole_eV": "How far joining raises the film's levels against the substrate's, from where a common vacuum level puts them."}, "search": ["the learned potential PET-MAD, with D3's dispersion, relaxed 32 placings of 2 pairs of endings, and has a work of separation of 0.55 J/m² for this one", "Al₅C₃N ends, before relaxing and in one cell of its face, in AlC, Al at 2.2 Å", "Bi₂OS₂ ends, before relaxing and in one cell of its face, in S, Bi at 0.4 Å, S at 2.9 Å"], "other_endings": ["in the same DFT with Al₅C₃N ending in AlN, AlC at 2.1 Å, which ranks 0.09 J/m² behind: valence offset −0.45 eV, conduction offset −2.09 eV, dipole −0.30 eV and work of separation 0.45 J/m², with a bare ionisation energy of 5.27 eV for Al₅C₃N and S–Al nearest across (its joined cell's furthest atom, of S, moved 0.29 Å)"], "bonding": "shortest distance across 2.66 Å (S–Al, the film's atom first); contacts within 1.17 times their covalent radii and 0.7 Å of both atoms' shortest: none", "structure": {"cell_A": [[0.0, 5.754, 0.0], [-8.306, -2.877, 0.0], [0.0, 0.0, 60.48]], "symbols": "Al N Al C Al C Al C Al Al N Al C Al C Al C Al Al N Al C Al C Al C Al Al N Al C Al C Al C Al Al N Al C Al C Al C Al Al N Al C Al C Al C Al Al N Al C Al C Al C Al Al N Al C Al C Al C Al Al N Al C Al C Al C Al Al N Al C Al C Al C Al S Bi S Bi O O Bi S Bi S S Bi S Bi O O Bi S Bi S S Bi S Bi O O Bi S Bi S S Bi S Bi O O Bi S Bi S S Bi S Bi O O Bi S Bi S S Bi S Bi O O Bi S Bi S", "substrate_atoms": 90, "positions_from_the_learned_potential_A": [[-4.98, 0.96, 7.28], [-6.64, -0.0, 7.14], [-6.64, -0.0, 9.17], [-4.98, 0.96, 9.49], [-4.98, 0.96, 11.41], [-6.64, -0.0, 12.4], [-6.64, 1.92, 13.39], [-6.64, 1.92, 15.3], [-6.64, -0.0, 15.59], [-6.64, 1.92, 17.58], [-6.64, -0.0, 17.58], [-6.64, -0.0, 19.58], [-6.64, 1.92, 19.87], [-6.64, 1.9, 21.78], [-6.65, -0.0, 22.75], [-4.95, 0.95, 23.74], [-4.99, 0.96, 25.67], [-6.65, 0.0, 25.81], [-1.66, 0.96, 7.28], [-3.32, -0.0, 7.14], [-3.32, -0.0, 9.17], [-1.66, 0.96, 9.49], [-1.66, 0.96, 11.41], [-3.32, -0.0, 12.4], [-3.32, 1.92, 13.39], [-3.32, 1.92, 15.3], [-3.32, -0.0, 15.59], [-3.32, 1.92, 17.58], [-3.32, -0.0, 17.58], [-3.32, -0.0, 19.58], [-3.32, 1.92, 19.87], [-3.31, 1.94, 21.78], [-3.32, 0.0, 22.77], [-1.7, 0.97, 23.83], [-1.68, 0.94, 25.78], [-3.37, -0.01, 26.15], [-3.32, 3.83, 7.28], [-4.98, 2.87, 7.14], [-4.98, 2.87, 9.17], [-3.32, 3.83, 9.49], [-3.32, 3.84, 11.41], [-4.98, 2.88, 12.4], [-4.98, -0.96, 13.39], [-4.98, -0.96, 15.3], [-4.98, 2.88, 15.59], [-4.98, -0.96, 17.58], [-4.98, 2.88, 17.58], [-4.98, 2.88, 19.58], [-4.98, -0.96, 19.87], [-4.96, -0.97, 21.78], [-4.97, 2.88, 22.76], [-3.28, 3.85, 23.83], [-3.31, 3.82, 25.78], [-5.01, 2.88, 25.87], [-6.64, -1.92, 7.28], [-8.3, 2.87, 7.14], [-8.3, 2.87, 9.17], [-6.64, -1.92, 9.49], [-6.64, -1.92, 11.41], [0.0, 0.0, 12.4], [-0.0, 1.92, 13.39], [-0.0, 1.92, 15.3], [0.0, 0.0, 15.59], [-0.0, 1.92, 17.58], [0.0, 0.0, 17.58], [0.0, 0.0, 19.58], [-0.0, 1.92, 19.87], [-0.02, 1.91, 21.78], [-0.01, 0.0, 22.76], [-6.65, -1.92, 23.7], [-6.65, -1.91, 25.62], [-8.29, 2.87, 25.87], [-8.3, 0.96, 7.28], [-1.66, 2.87, 7.14], [-1.66, 2.87, 9.17], [-8.3, 0.96, 9.49], [-8.31, 0.96, 11.41], [-1.66, 2.88, 12.4], [-1.66, 4.8, 13.39], [-1.66, 4.8, 15.3], [-1.66, 2.88, 15.59], [-1.66, 4.8, 17.58], [-1.66, 2.88, 17.58], [-1.66, 2.88, 19.58], [-1.66, 4.8, 19.87], [-1.67, 4.82, 21.78], [-1.67, 2.88, 22.78], [-0.03, 3.83, 23.74], [-0.0, 3.84, 25.67], [-1.62, 2.87, 26.15], [-6.64, -0.16, 53.34], [-1.12, 2.93, 53.0], [-1.11, 2.88, 50.52], [-6.64, -0.01, 49.2], [-8.03, 1.44, 47.96], [-8.03, -1.44, 47.96], [-1.11, 2.87, 46.72], [-6.65, -0.0, 45.37], [-6.65, 0.01, 42.87], [-1.11, 2.87, 42.53], [-6.65, -0.01, 39.54], [-1.11, 2.88, 39.2], [-1.11, 2.88, 36.69], [-6.64, -0.01, 35.35], [-8.03, 1.44, 34.11], [-8.03, -1.44, 34.11], [-1.11, 2.87, 32.87], [-6.64, -0.03, 31.5], [-6.65, 0.16, 29.03], [-1.17, 2.89, 28.72], [-3.87, 2.71, 53.34], [-6.66, 2.93, 53.0], [-6.65, 2.88, 50.52], [-3.87, 2.87, 49.2], [-5.26, -1.44, 47.96], [-5.26, 1.44, 47.96], [-6.65, 2.87, 46.72], [-3.88, 2.88, 45.37], [-3.88, 2.88, 42.87], [-6.65, 2.87, 42.53], [-3.88, 2.87, 39.54], [-6.65, 2.88, 39.2], [-6.65, 2.88, 36.69], [-3.87, 2.87, 35.35], [-5.26, -1.44, 34.11], [-5.26, 1.44, 34.11], [-6.65, 2.87, 32.87], [-3.85, 2.9, 31.55], [-3.89, 3.0, 29.07], [-6.64, 2.79, 29.08], [-1.1, -0.16, 53.34], [-3.89, 0.05, 53.0], [-3.88, 0.0, 50.52], [-1.1, -0.01, 49.2], [-2.49, 1.44, 47.96], [-2.49, 4.31, 47.96], [-3.88, -0.01, 46.72], [-1.11, -0.0, 45.37], [-1.11, 0.01, 42.87], [-3.88, -0.01, 42.53], [-1.11, -0.01, 39.54], [-3.88, 0.0, 39.2], [-3.88, 0.0, 36.69], [-1.1, -0.01, 35.35], [-2.49, 1.44, 34.11], [-2.49, 4.31, 34.11], [-3.88, -0.01, 32.87], [-1.14, 0.02, 31.55], [-1.09, 0.13, 29.07], [-3.82, 0.02, 28.72]], "relaxed_positions_A": [[-4.98, 0.96, 7.28], [-6.64, -0.0, 7.14], [-6.64, -0.0, 9.17], [-4.98, 0.96, 9.49], [-4.98, 0.96, 11.41], [-6.64, 0.0, 12.4], [-6.64, 1.92, 13.39], [-6.64, 1.92, 15.3], [-6.64, 0.0, 15.59], [-6.64, 1.92, 17.58], [-6.64, 0.0, 17.58], [-6.64, 0.0, 19.58], [-6.64, 1.92, 19.87], [-6.64, 1.89, 21.78], [-6.65, -0.0, 22.76], [-4.96, 0.95, 23.75], [-4.99, 0.96, 25.67], [-6.65, -0.0, 25.81], [-1.66, 0.96, 7.28], [-3.32, -0.0, 7.14], [-3.32, -0.0, 9.17], [-1.66, 0.96, 9.49], [-1.66, 0.96, 11.41], [-3.32, 0.0, 12.4], [-3.32, 1.92, 13.39], [-3.32, 1.92, 15.3], [-3.32, 0.0, 15.59], [-3.32, 1.92, 17.58], [-3.32, 0.0, 17.58], [-3.32, 0.0, 19.58], [-3.32, 1.92, 19.87], [-3.31, 1.94, 21.79], [-3.31, -0.0, 22.79], [-1.7, 0.96, 23.83], [-1.67, 0.93, 25.79], [-3.37, -0.01, 26.13], [-3.32, 3.83, 7.28], [-4.98, 2.87, 7.14], [-4.98, 2.87, 9.17], [-3.32, 3.83, 9.49], [-3.32, 3.84, 11.41], [-4.98, 2.88, 12.4], [-4.98, -0.96, 13.39], [-4.98, -0.96, 15.3], [-4.98, 2.88, 15.59], [-4.98, -0.96, 17.58], [-4.98, 2.88, 17.58], [-4.98, 2.88, 19.58], [-4.98, -0.96, 19.87], [-4.96, -0.97, 21.78], [-4.97, 2.88, 22.77], [-3.29, 3.84, 23.83], [-3.31, 3.81, 25.79], [-5.01, 2.87, 25.88], [-6.64, -1.92, 7.28], [-8.3, 2.87, 7.14], [-8.3, 2.87, 9.17], [-6.64, -1.92, 9.49], [-6.64, -1.92, 11.41], [0.0, 0.0, 12.4], [0.0, 1.92, 13.39], [0.0, 1.92, 15.3], [0.0, 0.0, 15.59], [0.0, 1.92, 17.58], [0.0, 0.0, 17.58], [0.0, 0.0, 19.58], [0.0, 1.92, 19.87], [-0.02, 1.91, 21.78], [-0.02, -0.0, 22.77], [-6.65, -1.92, 23.71], [-6.65, -1.91, 25.62], [-8.28, 2.87, 25.88], [-8.3, 0.96, 7.28], [-1.66, 2.87, 7.14], [-1.66, 2.87, 9.17], [-8.3, 0.96, 9.49], [-8.31, 0.96, 11.41], [-1.66, 2.88, 12.4], [-1.66, 4.8, 13.39], [-1.66, 4.8, 15.3], [-1.66, 2.88, 15.59], [-1.66, 4.8, 17.58], [-1.66, 2.88, 17.58], [-1.66, 2.88, 19.58], [-1.66, 4.8, 19.87], [-1.67, 4.82, 21.79], [-1.67, 2.87, 22.79], [-0.03, 3.83, 23.75], [0.0, 3.83, 25.68], [-1.62, 2.86, 26.13], [-6.64, -0.13, 53.34], [-1.12, 2.96, 53.01], [-1.11, 2.91, 50.52], [-6.64, 0.02, 49.2], [-8.03, 1.47, 47.96], [-8.03, -1.41, 47.96], [-1.11, 2.9, 46.72], [-6.64, 0.03, 45.38], [-6.64, 0.04, 42.87], [-1.11, 2.9, 42.53], [-6.65, 0.02, 39.54], [-1.11, 2.91, 39.2], [-1.11, 2.91, 36.7], [-6.64, 0.02, 35.35], [-8.03, 1.47, 34.11], [-8.03, -1.41, 34.11], [-1.11, 2.9, 32.87], [-6.64, 0.01, 31.51], [-6.64, 0.19, 29.03], [-1.16, 2.87, 28.76], [-3.87, 2.75, 53.34], [-6.66, 2.96, 53.01], [-6.65, 2.91, 50.52], [-3.87, 2.9, 49.2], [-5.26, -1.41, 47.96], [-5.26, 1.47, 47.96], [-6.65, 2.9, 46.72], [-3.88, 2.91, 45.38], [-3.88, 2.92, 42.87], [-6.64, 2.9, 42.53], [-3.88, 2.9, 39.54], [-6.65, 2.91, 39.2], [-6.65, 2.91, 36.7], [-3.87, 2.9, 35.35], [-5.26, -1.41, 34.11], [-5.26, 1.47, 34.11], [-6.65, 2.9, 32.87], [-3.85, 2.93, 31.57], [-3.88, 3.02, 29.07], [-6.65, 2.82, 29.06], [-1.1, -0.13, 53.34], [-3.89, 0.08, 53.01], [-3.88, 0.04, 50.52], [-1.1, 0.02, 49.2], [-2.49, 1.47, 47.96], [-2.49, 4.35, 47.96], [-3.88, 0.03, 46.72], [-1.11, 0.03, 45.38], [-1.11, 0.04, 42.87], [-3.88, 0.02, 42.53], [-1.11, 0.02, 39.54], [-3.88, 0.04, 39.2], [-3.88, 0.03, 36.7], [-1.1, 0.02, 35.35], [-2.49, 1.47, 34.11], [-2.49, 4.35, 34.11], [-3.88, 0.03, 32.87], [-1.13, 0.05, 31.57], [-1.1, 0.15, 29.07], [-3.83, -0.02, 28.76]], "largest_force_eV_per_A": 0.038}, "notes_on_the_results": {"warnings": ["The comparison with measurements had no search of the whole zone, and took every spin–orbit shift from r²SCAN, so it doesn't test how the edges of Bi₂OS₂ are found here."]}, "run_times": ["structure search with the learned potential PET-MAD and D3 (150 atoms): 430 s on 16 vCPUs (AMD EPYC).", "r²SCAN+rVV10 potentials and edges of a bulk crystal in our DFT code, 2 runs (10 to 18 atoms): 5 to 10 s each on 16 vCPUs (AMD EPYC).", "HSE06 band edges of a bulk crystal in our DFT code, 2 runs (10 to 18 atoms): 8 to 9 s each on 16 vCPUs (AMD EPYC).", "r²SCAN+rVV10 relaxation of a slab in our DFT code, 5 runs (60 to 150 atoms): 34 to 454 s each on 16 vCPUs (AMD EPYC).", "r²SCAN+rVV10 single point of a slab in our DFT code, 5 runs (60 to 150 atoms): 40 to 212 s each on 16 vCPUs (AMD EPYC).", "HSE06 band edges of Al₅C₃N, at listed points and over the zone, in our DFT code (18 atoms): 11 s on 16 vCPUs (AMD EPYC).", "HSE06 band edges of Bi₂OS₂, at listed points and over the zone, in our DFT code (10 atoms): 23 s on 16 vCPUs (Intel Xeon).", "HSE06 band edges of Bi₂OS₂ over the zone, without and with spin–orbit coupling, each started from r²SCAN, in our DFT code (10 atoms): 63 s on 16 vCPUs (Intel Xeon)."]}